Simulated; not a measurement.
{"material": "Im-3m Na(110) on P-3m1 Ge₂Sb₂Te₅(0001)", "family": "metals on semiconductors and insulators", "design": {"substrate": "Ge2Sb2Te5", "film": "Na", "fit": 1}, "method": "One abrupt interface between two stoichiometric slabs in vacuum, at 0 K, with the film strained to the substrate. Indices are on the axes of each space group's standard setting. Each crystal was relaxed beforehand in r²SCAN+rVV10 in VASP. The learned potential PET-MAD ranked its faces and endings, and with D3 chose the arrangement, and but for magnetic metals and some other magnets set the film's thinning and inner displacements and each slab's far face, which DFT holds as they are. r²SCAN+rVV10 in our DFT code (PAW, 480 eV, dipole correction) relaxed up to 6 Å on each side of the interface, and the same atoms of each slab alone, for up to three pairs of endings. The values are those of the pair with the highest work of separation less the cost of its two cuts, which is the potential's less what the bare slabs gain in DFT. Band edges are those of the unstrained bulk crystals in HSE06, plus any spin–orbit shift from r²SCAN in VASP, lined up by the atoms' potentials in each slab's middle, and followed to the interface along any field there.", "check_against_measurements": {"summary": "The barriers were compared with published measurements on 249 pairs, whatever face was measured and with a pair's two barriers related by its measured gap, and were 0.45 eV off for electrons and 0.53 for holes (root mean square), with the largest misses on wide gaps. Their differences between two substrates under one metal beat predicting none, though for electrons only narrowly without the gaps of over 5 eV, but those between two metals on one substrate didn't: they were 0.44 eV off against 0.38, though 70% of those measured at 0.2 eV or more had the right sign. The works were compared with those of 62 pairs, mostly from liquid drops on ceramics or glass and then raised by 28% (the median by which the solid metals' calculated surface energies exceed their liquids' measured surface tensions), and were 0.76 J/m² too high on average, most of all on nitrides, SiC and diamond, and their differences were worse than predicting none (1.04 against 0.54 J/m²). The dipole is unchecked. Where two metals' barriers were calculated to differ by 0.65 eV or more, the measured difference was typically a third of that, so a ranking of metals is the calculation's, and may not hold in real contacts. The 25 electron barriers that were calculated at 0.6 eV or less, with 1.5 eV or more for holes, were 0.5 eV too low on average. About a fifth of the library was added after this comparison: most of its magnets, ordered alloys and semimetals, every crystal of over 24 atoms, and those with Pr, Nd or a noble gas. Eleven electron barriers with those metals, seven of them Cr's, were then 0.77 eV off, or 0.43 without Cr on BN, which was 2.2 eV too low. Three more were stopped unfinished.", "properties": {"electron barrier": {"bar": "missed, with an error in a change of substrate of 0.63 eV, against a bar of 0.40 and 1.31 for predicting no change", "least_change_taken_as_resolved": "0.65 eV"}, "hole barrier": {"bar": "missed, with an error in a change of substrate of 0.80 eV, against a bar of 0.40 and 1.71 for predicting no change", "least_change_taken_as_resolved": "0.8 eV"}}, "failed": {"a barrier's change between two metals on one substrate": "an error of 0.44 eV, against a bar of 0.40 and 0.38 for predicting no change", "work of separation": "an error in a change of 1.04 J/m², against a bar of 0.45 and 0.54 for predicting no change"}}, "known_limit": "Against measurements of liquid metals on crystals with a gap, this method's works of separation did worse than predicting no change. They are those of ideal, clean faces, and can be many times the measured ones, above all on diamond, SiC and nitrides.", "warnings": ["Spin–orbit coupling may close or invert Ge₂Sb₂Te₅'s gap, which these edges don't allow for, so they may be out by a few tenths of an eV.", "Ge₂Sb₂Te₅ is a small ordered cell, which stands for a crystal whose mixed atoms are usually disordered. Its gap and band edges may differ from a random one's by a few tenths of an eV.", "Nothing tests how far the two crystals would react in time, or whether this interface could be grown. Other faces, endings or oxygen contents can give very different values."], "caution": "Some of these results are doubtful; see the notes after them.", "substrate": {"formula": "Ge2Sb2Te5", "space_group": "P-3m1", "lattice_lengths_A": [4.243, 4.243, 17.33], "face": "(0001)", "cells_in_the_ending": 1, "outer_planes_before_relaxing": "Te, Sb at 1.7 Å", "on_the_relaxed_bare_face": "each element's outermost atom lies at a depth of 0.0 Å for Te, 1.7 Å for Sb and 5.4 Å for Ge", "hse06_gap_eV": 0.33, "r2scan_rvv10_gap_without_spin_orbit_coupling_eV": 0.37, "spin_orbit_coupling_included": true, "bare_ionisation_energy_eV": 4.66, "bare_electron_affinity_eV": 4.33}, "film": {"formula": "Na", "space_group": "Im-3m", "lattice_lengths_A": [4.183, 4.183, 4.183], "face": "(110)", "cells_in_the_ending": 1, "outer_planes_before_relaxing": "Na, Na at 3.0 Å", "note": "The lattice lengths are the unstrained crystal's, and the bare levels the strained film's.", "bare_work_function_eV": 2.88}, "fit": "6 cells of Na(110) on 5 of Ge₂Sb₂Te₅(0001), with [1-1-1] along [1-100], in 78.0 Å² and 114 atoms; the film is strained by +3.5% and +1.4% in the plane and −2.0% along its normal", "values": {"electron_barrier_eV": -0.28, "hole_barrier_eV": 0.61, "work_of_separation_J_per_m2": 0.68, "shortest_distance_across_A": 3.03, "interface_dipole_eV": -1.17}, "standard_errors": {"electron_barrier_eV": 0.28, "hole_barrier_eV": 0.28, "interface_dipole_eV": 0.28}, "definitions": {"electron_barrier_eV": "The substrate's conduction edge less the Fermi level.", "hole_barrier_eV": "The Fermi level less the substrate's valence edge.", "work_of_separation_J_per_m2": "The energy to part the interface into two relaxed slabs, with the film still strained.", "shortest_distance_across_A": "The shortest distance between an atom of the substrate and one of the film.", "interface_dipole_eV": "How far joining raises the film's levels against the substrate's, from where a common vacuum level puts them.", "standard_errors": "Rough allowances for tied endings, a field in a slab, charge in r²SCAN's bands or a semimetal's gap on the k-mesh. They aren't statistical, and leave out the method's own error."}, "search": ["the learned potential PET-MAD, with D3's dispersion, relaxed 32 placings, and has a work of separation of 0.95 J/m² for this one", "Ge₂Sb₂Te₅ ends, before relaxing and in one cell of its face, in Te, Sb at 1.7 Å"], "other_endings": [], "bonding": "shortest distance across 3.03 Å (Na–Te, the film's atom first); contacts within 1.17 times their covalent radii and 0.7 Å of both atoms' shortest: Na–Te 18.0 per nm² at 3.03–3.55 Å", "structure": {"cell_A": [[0.0, 7.35, 0.0], [-10.608, -3.675, 0.0], [0.0, 0.0, 56.0]], "symbols": "Te Sb Te Ge Te Ge Te Sb Te Te Sb Te Ge Te Ge Te Sb Te Te Sb Te Ge Te Ge Te Sb Te Te Sb Te Ge Te Ge Te Sb Te Te Sb Te Ge Te Ge Te Sb Te Te Sb Te Ge Te Ge Te Sb Te Te Sb Te Ge Te Ge Te Sb Te Te Sb Te Ge Te Ge Te Sb Te Te Sb Te Ge Te Ge Te Sb Te Te Sb Te Ge Te Ge Te Sb Te Na Na Na Na Na Na Na Na Na Na Na Na Na Na Na Na Na Na Na Na Na Na Na Na", "substrate_atoms": 90, "positions_from_the_learned_potential_A": [[-6.36, 1.23, 6.7], [-8.48, 0.0, 8.41], [-8.48, 2.45, 10.43], [-6.36, 1.22, 12.09], [-8.49, -0.0, 13.8], [-8.49, 2.45, 15.52], [-6.36, 1.22, 17.18], [-8.49, -0.0, 19.21], [-8.49, 2.45, 20.91], [-6.36, 1.22, 24.02], [-8.49, -0.0, 25.73], [-8.49, 2.45, 27.76], [-6.36, 1.22, 29.42], [-8.49, -0.0, 31.13], [-8.49, 2.45, 32.85], [-6.36, 1.25, 34.66], [-8.51, 0.02, 36.52], [-8.55, 2.53, 38.34], [-2.12, 1.23, 6.7], [-4.24, 0.0, 8.41], [-4.24, 2.45, 10.43], [-2.12, 1.22, 12.09], [-4.24, -0.0, 13.8], [-4.24, 2.45, 15.52], [-2.12, 1.22, 17.18], [-4.24, -0.0, 19.21], [-4.24, 2.45, 20.91], [-2.12, 1.22, 24.02], [-4.24, -0.0, 25.73], [-4.24, 2.45, 27.76], [-2.12, 1.22, 29.42], [-4.24, -0.0, 31.13], [-4.24, 2.45, 32.85], [-2.13, 1.22, 34.6], [-4.24, 0.01, 36.49], [-4.24, 2.44, 38.4], [-4.24, 4.9, 6.7], [-6.36, 3.68, 8.41], [-6.36, -1.22, 10.43], [-4.24, 4.9, 12.09], [-6.36, 3.67, 13.8], [-6.36, -1.22, 15.52], [-4.24, 4.9, 17.18], [-6.36, 3.67, 19.21], [-6.36, -1.22, 20.91], [-4.24, 4.9, 24.02], [-6.36, 3.67, 25.73], [-6.36, -1.22, 27.76], [-4.24, 4.9, 29.42], [-6.36, 3.67, 31.13], [-6.36, -1.22, 32.85], [-4.23, 4.9, 34.65], [-6.38, 3.69, 36.53], [-6.3, -1.13, 38.39], [-8.48, -2.45, 6.7], [-10.6, -3.67, 8.41], [-10.61, -1.22, 10.43], [-8.49, -2.45, 12.09], [0.0, 0.0, 13.8], [0.0, 2.45, 15.52], [-8.49, -2.45, 17.18], [0.0, 0.0, 19.21], [0.0, 2.45, 20.91], [-8.49, -2.45, 24.02], [0.0, 0.0, 25.73], [0.0, 2.45, 27.76], [-8.49, -2.45, 29.42], [0.0, 0.0, 31.13], [0.0, 2.45, 32.85], [-8.49, -2.45, 34.66], [-0.05, -0.01, 36.5], [-10.56, -1.3, 38.31], [-10.6, 1.23, 6.7], [-2.12, 3.68, 8.41], [-2.12, 6.13, 10.43], [0.0, 4.9, 12.09], [-2.12, 3.67, 13.8], [-2.12, 6.12, 15.52], [0.0, 4.9, 17.18], [-2.12, 3.67, 19.21], [-2.12, 6.12, 20.91], [0.0, 4.9, 24.02], [-2.12, 3.67, 25.73], [-2.12, 6.12, 27.76], [0.0, 4.9, 29.42], [-2.12, 3.67, 31.13], [-2.12, 6.12, 32.85], [-0.0, 4.86, 34.62], [-2.13, 3.63, 36.49], [-2.17, 6.04, 38.36], [-5.95, -0.75, 49.3], [-7.72, -1.98, 46.4], [-6.01, -0.8, 43.48], [-8.36, -2.13, 40.36], [-5.95, 2.92, 49.3], [-7.72, 1.69, 46.4], [-5.93, 2.86, 43.53], [-6.9, 1.24, 40.43], [-2.41, 1.7, 49.3], [-4.18, 0.47, 46.4], [-2.36, 1.74, 43.52], [-3.72, 0.29, 40.49], [-9.48, -3.2, 49.3], [-0.64, 6.59, 46.4], [-9.44, -3.22, 43.64], [-0.17, 6.72, 40.5], [-2.41, 5.37, 49.3], [-4.18, 4.14, 46.4], [-2.46, 5.45, 43.46], [-4.91, 4.51, 40.52], [-9.48, 0.47, 49.3], [-0.64, 2.92, 46.4], [-9.54, 0.46, 43.28], [-1.79, 3.5, 40.35]], "relaxed_positions_A": [[-6.36, 1.23, 6.7], [-8.48, 0.0, 8.41], [-8.48, 2.45, 10.43], [-6.36, 1.22, 12.09], [-8.49, 0.0, 13.8], [-8.49, 2.45, 15.52], [-6.36, 1.22, 17.18], [-8.49, 0.0, 19.21], [-8.49, 2.45, 20.91], [-6.36, 1.22, 24.02], [-8.49, 0.0, 25.73], [-8.49, 2.45, 27.76], [-6.36, 1.22, 29.42], [-8.49, 0.0, 31.13], [-8.49, 2.45, 32.85], [-6.36, 1.27, 34.59], [-8.5, 0.04, 36.48], [-8.52, 2.53, 38.25], [-2.12, 1.23, 6.7], [-4.24, 0.0, 8.41], [-4.24, 2.45, 10.43], [-2.12, 1.22, 12.09], [-4.24, 0.0, 13.8], [-4.24, 2.45, 15.52], [-2.12, 1.22, 17.18], [-4.24, 0.0, 19.21], [-4.24, 2.45, 20.91], [-2.12, 1.22, 24.02], [-4.24, 0.0, 25.73], [-4.24, 2.45, 27.76], [-2.12, 1.22, 29.42], [-4.24, 0.0, 31.13], [-4.24, 2.45, 32.85], [-2.13, 1.24, 34.55], [-4.26, 0.05, 36.46], [-4.21, 2.45, 38.35], [-4.24, 4.9, 6.7], [-6.36, 3.68, 8.41], [-6.36, -1.22, 10.43], [-4.24, 4.9, 12.09], [-6.36, 3.67, 13.8], [-6.36, -1.22, 15.52], [-4.24, 4.9, 17.18], [-6.36, 3.67, 19.21], [-6.36, -1.22, 20.91], [-4.24, 4.9, 24.02], [-6.36, 3.67, 25.73], [-6.36, -1.22, 27.76], [-4.24, 4.9, 29.42], [-6.36, 3.67, 31.13], [-6.36, -1.22, 32.85], [-4.25, 4.92, 34.58], [-6.39, 3.74, 36.5], [-6.29, -1.12, 38.37], [-8.48, -2.45, 6.7], [-10.6, -3.67, 8.41], [-10.61, -1.22, 10.43], [-8.49, -2.45, 12.09], [0.0, 0.0, 13.8], [0.0, 2.45, 15.52], [-8.49, -2.45, 17.18], [0.0, 0.0, 19.21], [0.0, 2.45, 20.91], [-8.49, -2.45, 24.02], [0.0, 0.0, 25.73], [0.0, 2.45, 27.76], [-8.49, -2.45, 29.42], [0.0, 0.0, 31.13], [0.0, 2.45, 32.85], [-8.49, -2.44, 34.58], [-0.05, 0.0, 36.46], [-10.52, -1.28, 38.24], [-10.6, 1.23, 6.7], [-2.12, 3.68, 8.41], [-2.12, 6.13, 10.43], [0.0, 4.9, 12.09], [-2.12, 3.67, 13.8], [-2.12, 6.12, 15.52], [0.0, 4.9, 17.18], [-2.12, 3.67, 19.21], [-2.12, 6.12, 20.91], [0.0, 4.9, 24.02], [-2.12, 3.67, 25.73], [-2.12, 6.12, 27.76], [0.0, 4.9, 29.42], [-2.12, 3.67, 31.13], [-2.12, 6.12, 32.85], [0.0, 4.89, 34.56], [-2.14, 3.68, 36.47], [-2.14, 6.05, 38.34], [-5.93, -0.77, 49.33], [-7.7, -1.99, 46.44], [-6.02, -0.81, 43.48], [-8.37, -2.05, 40.48], [-5.93, 2.91, 49.33], [-7.7, 1.68, 46.44], [-5.89, 2.84, 43.57], [-6.97, 1.28, 40.54], [-2.39, 1.68, 49.33], [-4.16, 0.46, 46.44], [-2.3, 1.73, 43.54], [-3.7, 0.31, 40.58], [-9.47, -3.22, 49.33], [-0.63, 6.58, 46.44], [-9.39, -3.26, 43.65], [-0.15, 6.68, 40.61], [-2.39, 5.36, 49.33], [-4.16, 4.13, 46.44], [-2.46, 5.44, 43.48], [-4.91, 4.47, 40.6], [-9.47, 0.46, 49.33], [-0.63, 2.91, 46.44], [-9.55, 0.43, 43.32], [-1.69, 3.45, 40.45]], "largest_force_eV_per_A": 0.018}, "notes_on_the_results": {"warnings": ["The Fermi level has reached r²SCAN's own conduction band, whose carriers hold it back, so the barriers are less sure. The edges are read just behind the relaxed atoms.", "A negative barrier's size isn't reliable, since the edges were corrected after the charge had settled, and the k-mesh misses the band's extremum. It means that there is little or no barrier, and that the other is about the gap.", "The joined cell has rearranged, moving an atom of Na in Na by 1.2 Å, and another search could end elsewhere."]}, "run_times": ["structure search with the learned potential PET-MAD and D3 (114 atoms): 133 s on 16 vCPUs (AMD EPYC).", "r²SCAN+rVV10 potentials and edges of a bulk crystal in our DFT code (9 atoms): 9 s on 16 vCPUs (AMD EPYC).", "HSE06 band edges of a bulk crystal in our DFT code (9 atoms): 17 s on 16 vCPUs (AMD EPYC).", "r²SCAN+rVV10 relaxation of a slab in our DFT code, 3 runs (24 to 114 atoms): 13 to 320 s each on 16 vCPUs (AMD EPYC).", "r²SCAN+rVV10 single point of a slab in our DFT code (114 atoms): 203 s on 60 vCPUs (Intel Xeon).", "r²SCAN+rVV10 single point of a slab in our DFT code, 2 runs (24 to 90 atoms): 29 to 149 s each on 16 vCPUs (AMD EPYC, Intel Xeon)."]}